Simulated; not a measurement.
{"property": "energy of slip along a plane", "host": "GaP", "host_structure": "zinc-blende", "slip": "slip by 1/6[1 1 -2] on (1 1 1), in the glide set", "condition": "2×10²⁰ free holes per cm³", "series": ["The slip by 1/6[1 1 -2] on (1 1 1), in the glide set in zinc-blende GaP, by free carriers"], "definition": "It's the generalised stacking-fault energy: the excess over the perfect crystal, for each unit of area, as the crystal above a plane slips on that below. Its highest value is the unstable fault energy, and isn't a dislocation's Peierls barrier. On the straight path the atoms and the cell relax only along the normal. No atom relaxes along the vector, and the plane keeps its smallest cell, so a lower route may exist. The carriers have a uniform background of opposite charge in place of dopants, in the neutral crystal's lattice. The smearing weakens their binding, and a deep level can draw only on the carriers of this short cell.", "method": "r²SCAN, with plane waves and PAW, in a leaning periodic cell of 14 atoms with no vacuum, and one slip plane in its 22 Å. The learned potential PET-MAD mapped 99 shifts, up to 0.8 Å to either side of the straight path, in the unstrained neutral crystal. It found no route over 4% lower, and r²SCAN's top fell by under 2% when it was shaken and freed sideways. The plane waves faded out smoothly about a cutoff of 360 eV, with Gaussian smearing of 0.1 eV, and energies are taken to zero width. It was relaxed on 10×10×1 (generalised) k-points, and its energy is on 21×21×2 (generalised). The DFT code's search for lower electronic states ran on each final structure, and included magnetic ones. HSE06, PBEsol and LDA repeated the highest points and the end as single points on r²SCAN's structures, at 300, 300 and 300 eV. The structures were scaled by 0.998 for PBEsol and 0.989 for LDA, which brings the pure host to that functional's own volume. HSE06 took the coarser mesh, and its energies add r²SCAN's change from that to the finer one. There is no spin–orbit coupling, and no vibration or temperature. Neighbours are listed out to 2.88 Å, or to 1.22 times the nearest one's distance if that is more.", "known_errors": "The energy of slip hasn't been checked against measurements. Cells half as long again moved six curves' tops by 0.3% on average. A search on a wider grid, with about four times the points, found no lower unbroken path for any of 20 curves drawn at random. The effect of strain or of carriers hasn't been checked against measurements.", "geometry_r2SCAN": {"vector_in_the_printed_cells_ang": [1.928, 1.113, 0.0], "its_length_ang": 2.226, "gap_between_the_atomic_planes_ang": 0.787}, "straight_path": {"highest_energy_mJ_per_m2": {"r2SCAN": 1360, "HSE06": 1366, "PBEsol": 1338, "LDA": 1403}, "agreement": "The methods agree on the sign. They span 65, or 5% of their mean size.", "its_share_of_the_vector": 0.5, "steepest_slope_r2SCAN_GPa": 19.7, "curve_r2SCAN": {"share_of_the_vector": [0.1, 0.2, 0.3, 0.4, 0.5, 0.6, 0.7, 0.8, 0.9, 1.0], "energy_mJ_per_m2": [222, 644, 1031, 1277, 1360, 1285, 1048, 671, 259, 45.8], "restoring_stress_GPa": [16.87, 19.44, 14.59, 7.36, 0.17, -7.0, -14.18, -18.98, -16.37, 0.0], "expansion_along_the_normal_ang": [0.04, 0.11, 0.18, 0.22, 0.24, 0.23, 0.19, 0.12, 0.07, 0.04], "shortest_distance_across_the_plane_ang": ["P–Ga 2.28", "P–Ga 2.25", "P–Ga 2.23", "P–Ga 2.22", "P–Ga 2.22", "P–Ga 2.22", "P–Ga 2.23", "P–Ga 2.25", "P–Ga 2.29", "P–Ga 2.36"]}, "at_the_highest_point_r2SCAN": {"on_the_coarser_mesh_mJ_per_m2": 1358, "nearest_inequivalent_atoms": [{"element": "P", "height_ang": -3.67, "neighbours_ang": "4 Ga at 2.360", "bader_charge_e": -0.91}, {"element": "Ga", "height_ang": -2.89, "neighbours_ang": "1 P at 2.338, 3 P at 2.360", "bader_charge_e": 0.95}, {"element": "P", "height_ang": -0.55, "neighbours_ang": "2 Ga at 2.220, 1 Ga at 2.338", "bader_charge_e": -0.92}, {"element": "Ga", "height_ang": 0.55, "neighbours_ang": "2 P at 2.220, 1 P at 2.327", "bader_charge_e": 0.9}, {"element": "P", "height_ang": 2.88, "neighbours_ang": "1 Ga at 2.327, 3 Ga at 2.363", "bader_charge_e": -0.92}, {"element": "Ga", "height_ang": 3.67, "neighbours_ang": "1 P at 2.351, 3 P at 2.363", "bader_charge_e": 0.93}], "cell_ang": [[3.855, 0.0, 0.0], [1.928, 3.339, 0.0], [-0.964, 1.669, 22.272]], "atoms_ang": ["Ga 1.928 1.113 0.292", "P 1.928 1.113 2.648", "Ga 3.855 2.226 3.435", "P 3.855 2.226 5.793", "Ga 1.928 3.339 6.577", "P 1.928 3.339 8.914", "Ga 2.891 1.669 10.016", "P 2.891 1.669 12.343", "Ga 0.964 2.782 13.135", "P 0.964 2.782 15.486", "Ga 2.891 3.895 16.279", "P 2.891 3.895 18.631", "Ga 2.891 1.669 19.421", "P 2.891 1.669 21.775"]}}, "energy_at_the_straight_path's_end_mJ_per_m2": {"r2SCAN": 45.8, "HSE06": 37.3, "PBEsol": 37.4, "LDA": 40.0}, "perfect_crystal_r2SCAN": {"space_group": "F-43m (216)", "unstrained_cell_to_which_the_indices_refer": {"a_ang": 5.452, "b_ang": 5.452, "c_ang": 5.452, "alpha": 90.0, "beta": 90.0, "gamma": 90.0}, "bulk_modulus_at_fixed_shape_and_sites_GPa": 88, "unstrained_gap_eV": 1.85, "atoms": [{"element": "Ga", "neighbours_ang": "4 P at 2.361", "bader_charge_e": 0.92}, {"element": "P", "neighbours_ang": "4 Ga at 2.361", "bader_charge_e": -0.92}]}, "run_times": ["r²SCAN relaxation of the perfect crystal, in the DFT code (2 atoms): 7 s on 8 vCPUs (AMD EPYC).", "a search of paths of slip on the learned potential PET-MAD (8 atoms): 19 s on 16 vCPUs (AMD EPYC).", "r²SCAN single points of the perfect crystal, in the DFT code (14 atoms): 57 s on 8 vCPUs (AMD EPYC).", "r²SCAN relaxations and single points along a slip, in the DFT code, 2 runs (14 atoms): 177 to 504 s each on 16 vCPUs (AMD EPYC, Intel Xeon).", "HSE06 single points on r²SCAN's structures, in the DFT code (14 atoms): 197 s on 16 vCPUs (AMD EPYC).", "PBEsol search for the perfect crystal's volume, in the DFT code (2 atoms): 5 s on 8 vCPUs (AMD EPYC).", "PBEsol single points on r²SCAN's structures, in the DFT code (14 atoms): 172 s on 16 vCPUs (Intel Xeon).", "LDA search for the perfect crystal's volume, in the DFT code (2 atoms): 5 s on 8 vCPUs (AMD EPYC).", "LDA single points on r²SCAN's structures, in the DFT code (14 atoms): 95 s on 16 vCPUs (Intel Xeon)."]}